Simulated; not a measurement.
{"property": "nucleation of a metal on a surface: a small cluster, flat against heaped", "metal": "Ru", "atoms": 2, "substrate": "bare β-Si₃N₄(0001)", "series": ["Ru clusters on bare β-Si₃N₄(0001), by the number of atoms", "Clusters of 2 atoms on bare β-Si₃N₄(0001), by the metal", "Clusters of 2 Ru atoms, by the substrate"], "slab": "The slab was cut from the bulk crystal, with five atomic planes. Its lowest layers are held at the bulk's places, and their cut bonds are capped with H. Its top was annealed with the learned potential PET-MAD-S 1.6, and r²SCAN+rVV10 then chose among several forms. Its cell has 123 atoms. This is the cleaved face, whose threefold Si and twofold N atoms have states in the gap. The crystal's own narrow channels run straight through the slab, to its held back. So a structure in which the slab's atoms have moved far can count some of that gain as binding.", "method": "Plane-wave PAW DFT, with a dipole correction, a 2×2 k-mesh and 0.03 eV of Gaussian smearing, from which the energies are extrapolated to none. r²SCAN+rVV10 (cutoff 510 eV) chose the structures. PBEsol (510 eV) and rev-vdW-DF2 (510 eV) relaxed those again wherever they give a value, with no wider search. All are on r²SCAN+rVV10's lattice. HSE06+D3(BJ) (510 eV) gives single points on r²SCAN+rVV10's structures. In the DFT code each final energy had a search for lower electronic states with collinear spins, which doesn't try every magnetic order. There is no spin–orbit, zero-point or thermal term, and no vibrations were calculated. The free atom is in each method's lowest state, which needn't be the real atom's.", "search": "The learned potentials PET-MAD-S v1.6.0 and PET-OMat-S v1.0.0 (with D3) and a third one relaxed 350 random, grown and altered starts, and any that split or came within 4.3 Å of its periodic image was dropped. r²SCAN+rVV10 at 450 eV on a 1×1 k-mesh shifted off Γ began to relax 10 of their low structures, and went on with 4, of which 2 had the full settings. A potential also chose some of the relaxations' steps, but every structure here ends on DFT's own forces (at most 0.06 eV/Å, or 0.08 in the other relaxed methods).", "definitions": "A cluster is heaped if an atom sits on top of others, or stands over 1.2 Å above one and clearly further from the slab, so an upright one counts. Any other is called flat, and can be tilted, puckered or even three-dimensional. Either may be a saddle. One under which a bond of the slab has parted counts apart, as reacted. Reactions, alloying and defects weren't searched for. But for their difference, the energies are of the lower of flat and heaped, and a positive binding is a gain.", "known_errors": "This method missed our own marks against measurements. In r²SCAN+rVV10, dimers' binding on metals had a median error of 47% (0.09 eV; always guessing the measured median gives 34%), too strong in 6 of 14, with the right sign in 10 of 11 changes over 0.1 eV. Lone atoms' binding, nearly all on metals, had a median error of 26% (0.53 eV; always guessing the measured median gives 15%), too strong in 21 of 26, with the right sign in 48 of 62 changes over 0.1 eV. Whether the flat cluster of six is the lower gave the observed wetting in 50 of 59 pairs, and wrongly said 'wets' in 9 and 'does not wet' in 0, while guessing that metals alone are wetted gets 50. No nitride, silica or passivated face was among these. A search of twice the effort from another seed, on 25 random pairs of this sort, ended over 0.1 eV lower for 8 of 129 structures and as much higher for 1 (by at most 1.2 eV, or 11% of that one's binding against free atoms). It found 6 forms that the first hadn't, and missed 3. With a denser mesh (and a metal one layer thicker) or a wider sheet, the binding per atom of 12 clusters of four against free atoms moved by at most 0.09 eV (2%). Heaped less flat moved by at most 0.11 eV (10% of its mean size), but for one case whose new search missed the lowest heap, by 2.0 eV.", "doubts": ["Some of these results are doubtful; see the notes after them."], "energies_eV": {"binding per atom, against lone adatoms": {"r²SCAN+rVV10": 0.09, "PBEsol": 0.26, "rev-vdW-DF2": 0.3, "HSE06+D3(BJ)": -0.14}, "binding of the last atom, against a lone adatom": {"r²SCAN+rVV10": 0.18, "PBEsol": 0.52, "rev-vdW-DF2": 0.6, "HSE06+D3(BJ)": -0.27}, "energy per atom over the bulk metal": {"r²SCAN+rVV10": 1.26, "PBEsol": 1.38, "rev-vdW-DF2": 1.29}, "binding per atom, against free atoms": {"r²SCAN+rVV10": 5.41, "PBEsol": 6.39, "rev-vdW-DF2": 5.87, "HSE06+D3(BJ)": 4.96}}, "agreement_on_the_sign": {"binding per atom, against lone adatoms": "the methods disagree"}, "forms_not_found": {"heaped": "Of the heaped structures that r²SCAN+rVV10 followed, 2 became flat."}, "structures_in_r²SCAN+rVV10": {"surface_cell_ang": [[13.16, 0.0], [-6.58, 11.4]], "flat": {"shape": "a line", "raised_atoms": 0, "distances_between_neighbours_ang": [2.43], "each_atom's_nearest_in_the_slab_ang": ["N 1.95", "N 2.01, N 2.09"], "heights_over_the_clean_slab's_highest_atom_but_H_ang": [1.22, 0.46], "largest_move_of_a_slab_atom_but_H_ang": 0.51, "bader_charge_e": 0.44, "atoms'_Hirshfeld_moments_muB": [1.3, 0.8], "moment_of_the_cell_muB": 2.0, "highest_filled_and_lowest_empty_level_on_the_mesh_from_the_vacuum_eV": [-5.44, -4.63], "binding_within_the_cluster_lifted_off_and_frozen_eV": 2.55, "binding_of_that_frozen_cluster_to_the_slab_eV": 8.26, "distance_to_its_periodic_image_ang": 10.9, "atoms_from_its_middle_ang": ["Ru -0.63 0.97 0.38", "Ru 0.63 -0.97 -0.38"], "nearest_slab_atoms_ang": ["N 0.12 1.96 -1.12", "N -1.05 -1.72 -1.18", "N 2.49 -1.55 -1.13", "Si -1.99 -0.28 -1.04", "Si 1.63 -2.99 -1.13", "Si 1.74 1.45 -1.10", "Si -0.78 1.90 -2.59", "N 0.72 -3.16 -2.60", "N -1.78 0.49 -2.60", "Si -0.97 -2.82 -2.52", "Si 3.14 -0.78 -2.51", "N 2.42 0.81 -2.56"]}}, "states_in_HSE06+D3(BJ)": {"flat": {"moment_of_the_cell_muB": 2.0, "highest_filled_and_lowest_empty_level_on_the_mesh_from_the_vacuum_eV": [-5.81, -4.24]}, "clean slab": {"band_edges_from_the_vacuum_on_a_3x3_mesh_through_Gamma_eV": [-6.75, -3.02]}}, "lone_adatom": {"binding_against_the_free_atom_eV": {"r²SCAN+rVV10": 5.32, "PBEsol": 6.13, "rev-vdW-DF2": 5.57, "HSE06+D3(BJ)": 5.1}, "in_r²SCAN+rVV10": {"each_atom's_nearest_in_the_slab_ang": ["N 2.06, N 2.22"], "heights_over_the_clean_slab's_highest_atom_but_H_ang": [0.32], "largest_move_of_a_slab_atom_but_H_ang": 0.38, "bader_charge_e": 0.54, "atoms'_Hirshfeld_moments_muB": [2.0], "moment_of_the_cell_muB": 2.0, "highest_filled_and_lowest_empty_level_on_the_mesh_from_the_vacuum_eV": [-5.63, -4.34]}}, "free_atom's_unpaired_electrons": {"r²SCAN+rVV10": 4.0, "PBEsol": 4.0, "rev-vdW-DF2": 4.0, "HSE06+D3(BJ)": 4.0}, "bulk_metal_cohesive_energy_eV": {"r²SCAN+rVV10": 6.67, "PBEsol": 7.77, "rev-vdW-DF2": 7.16}, "clean_slab_in_r²SCAN+rVV10": {"band_edges_from_the_vacuum_on_a_3x3_mesh_through_Gamma_eV": [-6.19, -3.34]}, "notes_on_the_results": {"doubts": ["The program questioned the state or energy of the flat cluster in HSE06+D3(BJ) (dispersion_reference_change)."]}, "run_times": ["relaxations with a learned potential, and not DFT, 5 runs (124 to 125 atoms): 1 to 10 s each on one shared H100.", "search for a cluster's structures on the learned potential PET-MAD-S v1.6.0, 2 runs (124 to 125 atoms): 257 to 781 s each on 8 vCPUs (AMD EPYC, Intel Xeon).", "search for a cluster's structures on the learned potential PET-OMat-S v1.0.0, 2 runs (124 to 125 atoms): 482 to 502 s each on 8 vCPUs (AMD EPYC).", "r²SCAN+rVV10 points of a first look at a cluster, in the DFT code, 8 runs (124 to 125 atoms): 188 to 372 s each on 8 vCPUs (AMD EPYC).", "r²SCAN+rVV10 points of a first look at a cluster (first steps chosen on PET-MAD-S v1.6.0, corrected to them), in the DFT code, 6 runs (124 to 125 atoms): 208 to 600 s each on 8 vCPUs (AMD EPYC).", "r²SCAN+rVV10 points of a first look at a cluster (first steps chosen on PET-OMat-S v1.0.0, corrected to them), in the DFT code, 3 runs (124 to 125 atoms): 211 to 391 s each on 8 vCPUs (AMD EPYC).", "r²SCAN+rVV10 points that relax a cluster (first steps chosen on PET-OMat-S v1.0.0, corrected to them), in the DFT code, 2 runs (124 to 125 atoms): 76 to 145 s each on 8 vCPUs (AMD EPYC).", "r²SCAN+rVV10 points that relax a cluster, in the DFT code (125 atoms): 113 s on 8 vCPUs (AMD EPYC).", "r²SCAN+rVV10 points that relax a cluster (first steps chosen on PET-MAD-S v1.6.0, corrected to them), in the DFT code, 2 runs (125 atoms): 730 to 791 s each on 8 vCPUs (AMD EPYC).", "r²SCAN+rVV10 points that relax a cluster, with the search for lower states (first steps chosen on PET-OMat-S v1.0.0, corrected to them), in the DFT code, 2 runs (124 to 125 atoms): 346 to 421 s each on 16 vCPUs (AMD EPYC).", "r²SCAN+rVV10 points that relax a cluster, with the search for lower states (first steps chosen on PET-MAD-S v1.6.0, corrected to them), in the DFT code (125 atoms): 790 s on 16 vCPUs (AMD EPYC).", "PBEsol points that relax a cluster, with the search for lower states (first steps chosen on PET-OMat-S v1.0.0, corrected to them), in the DFT code, 2 runs (124 to 125 atoms): 221 to 227 s each on 16 vCPUs (AMD EPYC).", "rev-vdW-DF2 points that relax a cluster, with the search for lower states (first steps chosen on PET-OMat-S v1.0.0, corrected to them), in the DFT code, 2 runs (124 to 125 atoms): 223 to 242 s each on 16 vCPUs (AMD EPYC).", "HSE06+D3(BJ) single point of a cluster on its slab, with the search for lower states, in the DFT code (125 atoms): 103 s on one H100.", "r²SCAN+rVV10 single points of a cluster lifted off its slab, with the search for lower states, in the DFT code (2 atoms): 99 s on 8 vCPUs (AMD EPYC).", "r²SCAN+rVV10 relaxation of a clean slab (123 atoms): 102 s on 16 vCPUs (AMD EPYC).", "test of whether clusters break a slab's bonds, on the learned potential PET-MAD-S v1.6.0 (127 atoms): 232 s on 4 vCPUs (AMD EPYC).", "test of whether clusters break a slab's bonds, on the learned potential PET-OMat-S v1.0.0 (127 atoms): 157 s on 4 vCPUs (AMD EPYC).", "drawing of a cluster's random starts, 14 runs (124 to 129 atoms): 1 to 2 s each on 4 vCPUs (AMD EPYC).", "PBEsol relaxation of a clean slab, 2 runs (123 atoms): 16 to 69 s each on 16 vCPUs (AMD EPYC).", "rev-vdW-DF2 relaxation of a clean slab, 2 runs (123 atoms): 26 to 96 s each on 16 vCPUs (AMD EPYC).", "HSE06+D3(BJ) single point of a cluster on its slab, with the search for lower states, in the DFT code (124 atoms): 53 s on one H200.", "r²SCAN+rVV10 single point of a clean slab, with the search for lower states, in the DFT code (123 atoms): 106 s on 16 vCPUs (AMD EPYC).", "r²SCAN+rVV10 states of a free atom in the DFT code (1 atoms): 43 s on 8 vCPUs (AMD EPYC).", "r²SCAN+rVV10 relaxation of a bulk metal in the DFT code (2 atoms): 17 s on 8 vCPUs (AMD EPYC).", "r²SCAN+rVV10 single point of a clean slab, for its band edges, in the DFT code (123 atoms): 8 s on one H200.", "PBEsol single point of a clean slab, with the search for lower states, in the DFT code (123 atoms): 71 s on 16 vCPUs (AMD EPYC).", "PBEsol states of a free atom in the DFT code (1 atoms): 14 s on 8 vCPUs (AMD EPYC).", "PBEsol relaxation of a bulk metal in the DFT code (2 atoms): 10 s on 8 vCPUs (AMD EPYC).", "rev-vdW-DF2 single point of a clean slab, with the search for lower states, in the DFT code (123 atoms): 98 s on 16 vCPUs (AMD EPYC).", "rev-vdW-DF2 states of a free atom in the DFT code (1 atoms): 30 s on 8 vCPUs (AMD EPYC).", "rev-vdW-DF2 relaxation of a bulk metal in the DFT code (2 atoms): 11 s on 8 vCPUs (AMD EPYC).", "HSE06+D3(BJ) single point of a clean slab, with the search for lower states, in the DFT code (123 atoms): 38 s on one H100.", "HSE06+D3(BJ) states of a free atom in the DFT code (1 atoms): 48 s on 8 vCPUs (AMD EPYC).", "HSE06+D3(BJ) single point of a clean slab, for its band edges, in the DFT code (123 atoms): 11 s on one H100."]}